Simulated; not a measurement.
{"series": "Pairs of Al on a site of Si with a defect on a site of Hf in zircon-type HfSiO4, at the charge -1", "what_changes": "the partner", "about": "These values are gathered from the members' own records, and the series may have further members that aren't given here. A pair of members is compared in the methods that have both. The methods disagree on it if two put it in opposite orders, each by more than any stated margin, and it's otherwise too close to tell if one is within that margin. Signs are counted likewise. A percentage is null where the mean size is within the margin. Agreement between methods doesn't show that they're right.", "quantities": [{"quantity": "the relaxation volume with the Fermi level tied to the valence band's edge, in Å³", "methods_and_checks": ["Plane-wave PAW DFT, from supercells' stresses, with each method on its own lattice. Against measurements, and as a share of their mean size, HSE06 missed the volumes of 12 dopants in Si, Ge, GaAs and diamond by 20% on average, the pressure shifts of 16 levels in Si, Ge, GaAs and InP by 19%, and the traceless dipoles of 6 defects in Si and diamond by 26%, with every clear sign right. Most of those levels' shifts are largely the band's own. No other host was checked, and so no oxide or nitride."], "members": [{"member": "Si on a site of Hf", "HSE06": -2.6, "DD-r²SCAN": -3.2, "r²SCAN": -3.1}, {"member": "Ti on a site of Hf", "HSE06": -1.8, "DD-r²SCAN": -1.8, "r²SCAN": -1.2, "HSEsol": -1.9}], "agreement": {"margin": 0.7, "all methods": {"on_each_member's_sign": {"agree": 2, "disagree": 0}, "on_each_pair's_order": {"agree": 1, "disagree": 0}}, "DD-r²SCAN against HSE06": {"on_each_member's_sign": {"agree": 2, "disagree": 0}, "on_each_pair's_order": {"agree": 1, "disagree": 0}, "mean_difference": -0.3, "mean_absolute_difference_as_percent_of_the_mean_size": 13.6, "mean_absolute_difference_in_changes_between_members_as_percent_of_their_mean_size": 75.0}, "r²SCAN against HSE06": {"on_each_member's_sign": {"agree": 2, "disagree": 0}, "on_each_pair's_order": {"agree": 1, "disagree": 0}, "mean_difference": 0.05, "mean_absolute_difference_as_percent_of_the_mean_size": 25.0, "mean_absolute_difference_in_changes_between_members_as_percent_of_their_mean_size": 137.5}}}]}